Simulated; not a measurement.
{"formula": "La3Y5O12", "space_group": "P1", "property": "elastic stiffness", "method": {"name": "r²SCAN, from the stresses under strains of about 1% with the atoms relaxed, at 0 K", "program": "dft", "known_error": "In our tests of r²SCAN on semiconductors and insulators without moments, the bulk modulus was typically 6% from the measured one (167 crystals), and the shear modulus 4%, mostly too high (57)."}, "notes": ["The constants are the independent ones, in Voigt's notation, with x along a and y in the plane of a and b.", "The first three moduli are a polycrystal's, as Hill's means of Reuss's and Voigt's bounds, and they give the sound speeds and the Debye temperature. The hydrostatic bulk modulus is a single crystal's, in the limit of zero pressure. The minimum conductivity is Cahill's estimate of what vibrations alone would carry in the same solid fully disordered, at high temperature, and isn't the crystal's.", "An elastically stable crystal can still have unstable vibrations.", "The remaining notes are on the crystal's structure and ground state.", "The gap in r²SCAN is typically 20 to 30% too narrow, by our tests."], "values": {"bulk_modulus_GPa": 134, "shear_modulus_GPa": 53.4, "young_modulus_GPa": 141, "poisson_ratio": 0.32, "elastically_stable": true, "elastic_constants_GPa": {"C11": 208, "C12": 96.3, "C13": 95.8, "C22": 207, "C23": 98.6, "C33": 212, "C44": 56.7, "C55": 51.0, "C66": 50.4, "C14": -1.8, "C15": -1.0, "C16": -1.0, "C24": 0.7, "C25": 0.8, "C26": -7.7, "C34": 1.8, "C35": 1.0, "C36": 7.5, "C45": 8.5, "C46": 0.2, "C56": 0.2}, "density_g_per_cm3": 5.4, "hydrostatic_bulk_modulus_GPa": 134, "bulk_modulus_bounds_GPa": [134, 134], "shear_modulus_bounds_GPa": [52.8, 54.0], "universal_anisotropy_index": 0.11, "bulk_over_shear_modulus": 2.51, "young_moduli_along_x_y_z_GPa": [147, 143, 147], "linear_compressibilities_along_x_y_z_per_TPa": [2.55, 2.5, 2.4], "longitudinal_sound_speed_km_per_s": 6.17, "transverse_sound_speed_km_per_s": 3.14, "mean_sound_speed_km_per_s": 3.52, "debye_temperature_K": 415, "minimum_lattice_thermal_conductivity_W_per_m_K": 1.1}, "structure": {"cell": {"a": 9.408, "b": 9.441, "c": 9.445, "alpha": 109.57, "beta": 109.27, "gamma": 109.32}, "sites": [["La", "1a", 0, 0, 0], ["La", "1a", 0.0273, 0.7492, 0.2207], ["La", "1a", 0.2251, 0.9698, 0.6977], ["La", "1a", 0.2866, 0.4686, 0.254], ["La", "1a", 0.5058, 0.9419, 0.4379], ["La", "1a", 0.7777, 0.4645, 0.7449], ["Y", "1a", 0.0022, 0.4958, 0.5035], ["Y", "1a", 0.2469, 0.2236, 0.4767], ["Y", "1a", 0.2548, 0.7129, 0.9662], ["Y", "1a", 0.468, 0.6835, 0.724], ["Y", "1a", 0.5, 0.4378, 0.9396], ["Y", "1a", 0.5421, 0.2554, 0.2214], ["Y", "1a", 0.7157, 0.9709, 0.1839], ["Y", "1a", 0.7513, 0.2195, 0.9732], ["Y", "1a", 0.7532, 0.7172, 0.4664], ["Y", "1a", 0.9682, 0.1847, 0.7167], ["O", "1a", 0.0151, 0.2586, 0.9928], ["O", "1a", 0.022, 0.7472, 0.9556], ["O", "1a", 0.0258, 0.4427, 0.7256], ["O", "1a", 0.2104, 0.4478, 0.4688], ["O", "1a", 0.2231, 0.2382, 0.7197], ["O", "1a", 0.2451, 0.6814, 0.1925], ["O", "1a", 0.2619, 0.7468, 0.7418], ["O", "1a", 0.2917, 0.0027, 0.4836], ["O", "1a", 0.2969, 0.2114, 0.246], ["O", "1a", 0.4805, 0.9882, 0.1924], ["O", "1a", 0.4921, 0.1882, 0.9511], ["O", "1a", 0.4953, 0.6878, 0.9842], ["O", "1a", 0.5096, 0.4567, 0.701], ["O", "1a", 0.5253, 0.4937, 0.2019], ["O", "1a", 0.5347, 0.7277, 0.5227], ["O", "1a", 0.7065, 0.9496, 0.9294], ["O", "1a", 0.7193, 0.1854, 0.7108], ["O", "1a", 0.7424, 0.4787, 0.4911], ["O", "1a", 0.7683, 0.9591, 0.4349], ["O", "1a", 0.7707, 0.4805, 0.0073], ["O", "1a", 0.798, 0.2522, 0.2419], ["O", "1a", 0.9768, 0.9456, 0.7268], ["O", "1a", 0.98, 0.9919, 0.2482], ["O", "1a", 0.9807, 0.6994, 0.435]], "relaxed_in": "r²SCAN", "starting_structure": "a guess, made by putting other elements into another crystal's structure, and relaxing or resizing it with learned potentials"}, "ground_state": {"method": "r²SCAN", "program": "dft", "energy_above_hull_meV_per_atom": 26, "magnetic_order": "none"}, "run_times": {"this_property": ["r²SCAN relaxation in a fixed cell for the elastic constants, 13 runs (40 atoms, 3×3×3 k-mesh): from 28 s (1 step) to 85 s (4 steps) on 16 vCPUs (AMD EPYC), summing to 14 min."]}}